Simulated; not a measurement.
{"material": "Cmcm HfGe₂(021) on I-42d AgGaS₂(101)", "family": "metals on semiconductors and insulators", "design": {"substrate": "AgGaS2", "film": "HfGe2", "fit": 1}, "method": "One abrupt interface between two stoichiometric slabs in vacuum, at 0 K, with the film strained to the substrate. Indices are on the axes of each space group's standard setting. Each crystal was relaxed beforehand in r²SCAN+rVV10 in VASP. The learned potential PET-MAD ranked its faces and endings, and with D3 chose the arrangement, and but for magnetic metals and some other magnets set the film's thinning and inner displacements and each slab's far face, which DFT holds as they are. r²SCAN+rVV10 in our DFT code (PAW, 480 eV, dipole correction) relaxed up to 6 Å on each side of the interface, and the same atoms of each slab alone, for up to three pairs of endings. The values are those of the pair with the highest work of separation less the cost of its two cuts, which is the potential's less what the bare slabs gain in DFT. Band edges are those of the unstrained bulk crystals in HSE06, plus any spin–orbit shift from r²SCAN in VASP, lined up by the atoms' potentials in each slab's middle, and followed to the interface along any field there.", "check_against_measurements": {"summary": "The barriers were compared with published measurements on 249 pairs, whatever face was measured and with a pair's two barriers related by its measured gap, and were 0.45 eV off for electrons and 0.53 for holes (root mean square), with the largest misses on wide gaps. Their differences between two substrates under one metal beat predicting none, though for electrons only narrowly without the gaps of over 5 eV, but those between two metals on one substrate didn't: they were 0.44 eV off against 0.38, though 70% of those measured at 0.2 eV or more had the right sign. The works were compared with those of 62 pairs, mostly from liquid drops on ceramics or glass and then raised by 28% (the median by which the solid metals' calculated surface energies exceed their liquids' measured surface tensions), and were 0.76 J/m² too high on average, most of all on nitrides, SiC and diamond, and their differences were worse than predicting none (1.04 against 0.54 J/m²). The dipole is unchecked. Where two metals' barriers were calculated to differ by 0.65 eV or more, the measured difference was typically a third of that, so a ranking of metals is the calculation's, and may not hold in real contacts. The 25 electron barriers that were calculated at 0.6 eV or less, with 1.5 eV or more for holes, were 0.5 eV too low on average. About a fifth of the library was added after this comparison: most of its magnets, ordered alloys and semimetals, every crystal of over 24 atoms, and those with Pr, Nd or a noble gas. Eleven electron barriers with those metals, seven of them Cr's, were then 0.77 eV off, or 0.43 without Cr on BN, which was 2.2 eV too low. Three more were stopped unfinished.", "properties": {"electron barrier": {"bar": "missed, with an error in a change of substrate of 0.63 eV, against a bar of 0.40 and 1.31 for predicting no change", "least_change_taken_as_resolved": "0.65 eV"}, "hole barrier": {"bar": "missed, with an error in a change of substrate of 0.80 eV, against a bar of 0.40 and 1.71 for predicting no change", "least_change_taken_as_resolved": "0.8 eV"}}, "failed": {"a barrier's change between two metals on one substrate": "an error of 0.44 eV, against a bar of 0.40 and 0.38 for predicting no change", "work of separation": "an error in a change of 1.04 J/m², against a bar of 0.45 and 0.54 for predicting no change"}}, "known_limit": "Against measurements of liquid metals on crystals with a gap, this method's works of separation did worse than predicting no change. They are those of ideal, clean faces, and can be many times the measured ones, above all on diamond, SiC and nitrides. Our DFT code often warns that a k-mesh, which is shifted off Γ, lacks the crystal's symmetry. For 107 bulk crystals with that warning, the HSE06 gaps were within 0.1 eV of VASP's. Its effect on the slabs is untested.", "warnings": ["Nothing tests how far the two crystals would react in time, or whether this interface could be grown. Other faces, endings or oxygen contents can give very different values."], "caution": "Some of these results are doubtful; see the notes after them.", "substrate": {"formula": "AgGaS2", "space_group": "I-42d", "lattice_lengths_A": [5.735, 5.735, 10.313], "face": "(101)", "cells_in_the_ending": 1, "outer_planes_before_relaxing": "Ag, S at 0.6 Å, Ag at 1.3 Å, S at 2.1 Å", "on_the_relaxed_bare_face": "each element's outermost atom lies at a depth of 0.0 Å for S, 0.4 Å for Ag and 2.0 Å for Ga", "hse06_gap_eV": 2.27, "r2scan_rvv10_gap_without_spin_orbit_coupling_eV": 1.56, "spin_orbit_coupling_included": true, "bare_ionisation_energy_eV": 6.22, "bare_electron_affinity_eV": 3.95}, "film": {"formula": "HfGe2", "space_group": "Cmcm", "lattice_lengths_A": [3.78, 14.938, 3.733], "face": "(021)", "cells_in_the_ending": 1, "outer_planes_before_relaxing": "Ge, Ge at 0.4 Å, Hf₂ at 1.2 Å, Ge at 2.1 Å", "on_the_relaxed_bare_face": "each element's outermost atom lies at a depth of 0.0 Å for Ge and 1.1 Å for Hf", "note": "The lattice lengths are the unstrained crystal's, and the bare levels the strained film's.", "bare_work_function_eV": 4.82}, "fit": "3 cells of HfGe₂(021) on 3 of AgGaS₂(101), with [31-2] along [1-3-1], in 101.5 Å² and 192 atoms; the film is strained by +4.1% and +3.0% in the plane and −1.8% along its normal", "values": {"electron_barrier_eV": 0.63, "hole_barrier_eV": 1.64, "work_of_separation_J_per_m2": 1.18, "shortest_distance_across_A": 2.38, "interface_dipole_eV": 0.24}, "standard_errors": {}, "definitions": {"electron_barrier_eV": "The substrate's conduction edge less the Fermi level.", "hole_barrier_eV": "The Fermi level less the substrate's valence edge.", "work_of_separation_J_per_m2": "The energy to part the interface into two relaxed slabs, with the film still strained.", "shortest_distance_across_A": "The shortest distance between an atom of the substrate and one of the film.", "interface_dipole_eV": "How far joining raises the film's levels against the substrate's, from where a common vacuum level puts them."}, "search": ["the learned potential PET-MAD, with D3's dispersion, relaxed 64 placings of 2 pairs of endings, and has a work of separation of 1.20 J/m² for this one", "AgGaS₂ ends, before relaxing and in one cell of its face, in Ag, S at 0.6 Å, Ag at 1.3 Å, S at 2.1 Å", "HfGe₂ ends, before relaxing and in one cell of its face, in Ge, Ge at 0.4 Å, Hf₂ at 1.2 Å, Ge at 2.1 Å"], "other_endings": ["in the same DFT with AgGaS₂ ending in S, Ga at 0.4 Å, S at 1.1 Å, Ga at 1.7 Å, which ranks 0.22 J/m² behind: electron barrier 0.62 eV, hole barrier 1.65 eV, dipole −0.11 eV and work of separation 0.97 J/m², with a bare ionisation energy of 6.58 eV for AgGaS₂ and Ge–S nearest across (its joined cell's furthest atom, of S, moved 1.34 Å; less sure, for a rearranged joined cell and the start of a reaction or of mixing)"], "bonding": "shortest distance across 2.38 Å (Ge–S, the film's atom first); contacts within 1.17 times their covalent radii and 0.7 Å of both atoms' shortest: Ge–S 2.0 per nm² at 2.38–2.44 Å, Ge–Ag 9.9 per nm² at 2.44–3.09 Å, Hf–S 3.9 per nm² at 2.72–3.06 Å, Hf–Ag 5.9 per nm² at 2.76–3.21 Å", "structure": {"cell_A": [[8.602, 5.9, 0.0], [-8.602, 5.9, 0.0], [0.0, 0.0, 50.4]], "symbols": "S Ga S Ga S Ag S Ag S Ga S Ga S Ag S Ag S Ga S Ga S Ag S Ag S Ga S Ga S Ag S Ag S Ga S Ga S Ag S Ag S Ga S Ga S Ag S Ag S Ga S Ga S Ag S Ag S Ga S Ga S Ag S Ag S Ga S Ga S Ag S Ag S Ga S Ga S Ag S Ag S Ga S Ga S Ag S Ag S Ga S Ga S Ag S Ag S Ga S Ga S Ag S Ag S Ga S Ga S Ag S Ag S Ga S Ga S Ag S Ag Ge Ge Hf Hf Ge Ge Ge Ge Hf Hf Ge Ge Ge Ge Hf Hf Ge Ge Ge Ge Hf Hf Ge Ge Ge Ge Hf Hf Ge Ge Ge Ge Hf Hf Ge Ge Ge Ge Hf Hf Ge Ge Ge Ge Hf Hf Ge Ge Ge Ge Hf Hf Ge Ge Ge Ge Hf Hf Ge Ge Ge Ge Hf Hf Ge Ge Ge Ge Hf Hf Ge Ge", "substrate_atoms": 120, "positions_from_the_learned_potential_A": [[1.52, 9.31, 6.51], [-6.08, 5.06, 7.52], [-1.28, 7.06, 7.31], [0.01, 8.76, 8.08], [-4.18, 4.71, 8.64], [2.99, 6.72, 9.35], [1.19, 8.38, 10.02], [-5.74, 4.29, 10.61], [-1.43, 6.23, 11.47], [-0.0, 7.95, 11.9], [-4.08, 3.87, 12.53], [-0.0, 11.59, 13.16], [1.43, 7.41, 13.59], [2.87, 9.34, 14.41], [-7.39, 5.26, 15.03], [-0.0, 7.09, 15.66], [-4.3, 3.12, 16.48], [-0.0, 10.73, 16.91], [1.65, 6.66, 17.54], [2.87, 8.48, 18.17], [1.43, 10.2, 18.6], [-0.0, 6.23, 19.42], [-1.65, 8.05, 20.05], [-0.0, 9.87, 20.67], [1.43, 5.9, 21.49], [2.87, 7.62, 21.93], [1.65, 9.44, 22.55], [-5.73, 5.37, 23.18], [-1.43, 7.08, 23.62], [-0.0, 9.01, 24.43], [-4.52, 4.94, 25.06], [2.91, 6.73, 25.69], [1.43, 8.61, 26.55], [-5.78, 4.49, 26.87], [-1.28, 6.22, 27.78], [-0.05, 8.08, 28.27], [-4.0, 4.18, 28.34], [-3.39, 5.65, 30.36], [1.11, 7.55, 30.19], [2.94, 9.03, 29.71], [4.38, 3.41, 6.51], [5.39, 5.06, 7.52], [1.59, 1.16, 7.31], [2.87, 2.86, 8.08], [-1.31, 10.61, 8.64], [-2.74, 6.72, 9.35], [-4.54, 8.38, 10.02], [5.73, 4.29, 10.61], [-7.17, 6.23, 11.47], [2.87, 2.05, 11.9], [-1.22, 9.77, 12.53], [2.87, 5.69, 13.16], [-4.3, 7.41, 13.59], [-2.87, 9.34, 14.41], [4.08, 5.26, 15.03], [-5.73, 7.09, 15.66], [-1.43, 9.02, 16.48], [2.87, 4.83, 16.91], [-4.08, 6.66, 17.54], [-2.87, 8.48, 18.17], [4.3, 4.3, 18.6], [-5.73, 6.23, 19.42], [1.22, 2.15, 20.05], [2.87, 3.97, 20.67], [-4.3, 5.9, 21.49], [-2.87, 7.62, 21.93], [4.52, 3.54, 22.55], [5.73, 5.37, 23.18], [1.43, 1.18, 23.62], [2.87, 3.11, 24.43], [6.95, 4.94, 25.06], [-2.67, 6.59, 25.74], [-4.19, 8.55, 26.43], [5.77, 4.43, 26.92], [-7.0, 6.23, 27.73], [2.88, 2.21, 28.03], [-1.34, 9.95, 28.56], [-7.52, 5.57, 30.18], [-4.75, 7.75, 30.14], [5.31, 3.84, 30.4], [-1.35, 3.41, 6.51], [-0.34, 5.06, 7.52], [4.46, 7.06, 7.31], [-2.86, 2.86, 8.08], [1.55, 4.71, 8.64], [0.13, 0.82, 9.35], [-1.68, 2.48, 10.02], [-0.01, 4.29, 10.61], [4.3, 6.23, 11.47], [-2.87, 2.05, 11.9], [1.65, 3.87, 12.53], [-2.87, 5.69, 13.16], [-1.43, 1.51, 13.59], [-0.0, 3.44, 14.41], [-1.65, 5.26, 15.03], [5.73, 7.09, 15.66], [1.43, 3.12, 16.48], [-2.87, 4.83, 16.91], [7.39, 6.66, 17.54], [-0.0, 2.58, 18.17], [-1.43, 4.3, 18.6], [5.73, 6.23, 19.42], [4.08, 8.05, 20.05], [-2.87, 3.97, 20.67], [7.17, 5.9, 21.49], [-0.0, 1.72, 21.93], [-1.22, 3.54, 22.55], [-0.0, 5.37, 23.18], [4.3, 7.08, 23.62], [-2.87, 3.11, 24.43], [1.22, 4.94, 25.06], [0.09, 0.77, 25.7], [-1.34, 2.66, 26.63], [-0.05, 4.53, 26.91], [4.57, 6.31, 27.61], [-2.81, 2.21, 28.32], [1.75, 4.16, 28.26], [3.48, 5.88, 29.8], [-2.67, 1.89, 30.77], [0.72, 4.01, 30.41], [-4.68, 7.72, 43.89], [-0.05, 1.81, 43.6], [-2.89, 9.68, 42.71], [2.09, 3.78, 42.53], [-0.79, 3.78, 42.06], [-4.48, 7.71, 41.43], [1.66, 1.82, 40.64], [-1.7, 9.68, 40.2], [4.06, 3.78, 39.47], [0.24, 3.78, 39.25], [-2.55, 7.71, 38.57], [2.56, 1.81, 38.17], [0.09, 1.82, 37.32], [5.21, 3.77, 36.92], [2.41, 3.79, 36.22], [-1.43, 7.7, 36.01], [-4.22, 7.72, 35.32], [0.86, 1.79, 34.93], [-1.63, 9.71, 34.12], [3.55, 3.79, 33.6], [0.58, 3.84, 33.15], [-3.03, 7.72, 32.77], [2.56, 1.83, 32.16], [-0.3, 1.78, 31.32], [3.93, 5.75, 43.89], [-0.05, 5.74, 43.6], [5.72, 7.71, 42.71], [2.09, 7.72, 42.53], [-0.79, 7.71, 42.06], [4.12, 5.75, 41.43], [1.66, 5.75, 40.64], [-1.7, 1.81, 40.2], [4.06, 7.71, 39.47], [0.24, 7.72, 39.25], [6.05, 5.74, 38.57], [2.56, 5.75, 38.17], [0.09, 5.75, 37.32], [5.21, 7.71, 36.92], [2.39, 7.72, 36.23], [7.2, 5.79, 35.99], [4.37, 5.79, 35.27], [0.88, 5.84, 34.9], [-1.49, 1.8, 33.82], [3.36, 7.71, 33.48], [0.44, 7.7, 32.81], [5.45, 5.81, 32.67], [2.57, 5.6, 32.09], [-1.2, 5.62, 31.59], [-4.68, 3.78, 43.89], [-0.05, 9.68, 43.6], [-2.89, 5.75, 42.71], [-6.51, 5.75, 42.53], [7.81, 5.74, 42.06], [-4.48, 3.78, 41.43], [1.66, 9.68, 40.64], [-1.7, 5.74, 40.2], [-4.54, 5.75, 39.47], [-8.36, 5.75, 39.25], [-2.55, 3.78, 38.57], [2.56, 9.68, 38.17], [0.09, 9.68, 37.32], [-3.39, 5.74, 36.92], [-6.2, 5.73, 36.23], [-1.41, 3.74, 35.98], [-4.24, 3.75, 35.29], [0.88, 9.61, 34.88], [-1.6, 5.71, 34.06], [-5.03, 5.76, 33.6], [-8.01, 5.66, 33.05], [-3.14, 3.71, 32.71], [2.6, 9.87, 32.08], [-1.16, 9.8, 31.7]], "relaxed_positions_A": [[1.52, 9.31, 6.51], [-6.08, 5.06, 7.52], [-1.28, 7.06, 7.31], [0.01, 8.76, 8.08], [-4.18, 4.71, 8.64], [2.99, 6.72, 9.35], [1.19, 8.38, 10.02], [-5.74, 4.29, 10.61], [-1.43, 6.23, 11.47], [0.0, 7.95, 11.9], [-4.08, 3.87, 12.53], [0.0, 11.59, 13.16], [1.43, 7.41, 13.59], [2.87, 9.34, 14.41], [-7.39, 5.26, 15.03], [0.0, 7.09, 15.66], [-4.3, 3.12, 16.48], [0.0, 10.73, 16.91], [1.65, 6.66, 17.54], [2.87, 8.48, 18.17], [1.43, 10.2, 18.6], [0.0, 6.23, 19.42], [-1.65, 8.05, 20.05], [0.0, 9.87, 20.67], [1.43, 5.9, 21.49], [2.87, 7.62, 21.93], [1.65, 9.44, 22.55], [-5.73, 5.37, 23.18], [-1.43, 7.08, 23.62], [0.0, 9.01, 24.43], [-4.52, 4.94, 25.06], [2.95, 6.7, 25.73], [1.45, 8.59, 26.51], [-5.76, 4.44, 26.89], [-1.23, 6.21, 27.78], [0.02, 8.06, 28.26], [-3.91, 4.2, 28.24], [-3.5, 5.58, 30.45], [1.27, 7.64, 30.13], [3.13, 9.26, 29.88], [4.38, 3.41, 6.51], [5.39, 5.06, 7.52], [1.59, 1.16, 7.31], [2.87, 2.86, 8.08], [-1.31, 10.61, 8.64], [-2.74, 6.72, 9.35], [-4.54, 8.38, 10.02], [5.73, 4.29, 10.61], [-7.17, 6.23, 11.47], [2.87, 2.05, 11.9], [-1.22, 9.77, 12.53], [2.87, 5.69, 13.16], [-4.3, 7.41, 13.59], [-2.87, 9.34, 14.41], [4.08, 5.26, 15.03], [-5.73, 7.09, 15.66], [-1.43, 9.02, 16.48], [2.87, 4.83, 16.91], [-4.08, 6.66, 17.54], [-2.87, 8.48, 18.17], [4.3, 4.3, 18.6], [-5.73, 6.23, 19.42], [1.22, 2.15, 20.05], [2.87, 3.97, 20.67], [-4.3, 5.9, 21.49], [-2.87, 7.62, 21.93], [4.52, 3.54, 22.55], [5.73, 5.37, 23.18], [1.43, 1.18, 23.62], [2.87, 3.11, 24.43], [6.95, 4.94, 25.06], [-2.67, 6.6, 25.77], [-4.2, 8.54, 26.45], [5.79, 4.4, 26.94], [-6.97, 6.19, 27.76], [2.89, 2.17, 28.08], [-1.31, 9.91, 28.56], [-7.59, 5.54, 30.2], [-4.77, 7.76, 30.22], [5.32, 3.86, 30.43], [-1.35, 3.41, 6.51], [-0.34, 5.06, 7.52], [4.46, 7.06, 7.31], [-2.86, 2.86, 8.08], [1.55, 4.71, 8.64], [0.13, 0.82, 9.35], [-1.68, 2.48, 10.02], [-0.01, 4.29, 10.61], [4.3, 6.23, 11.47], [-2.87, 2.05, 11.9], [1.65, 3.87, 12.53], [-2.87, 5.69, 13.16], [-1.43, 1.51, 13.59], [0.0, 3.44, 14.41], [-1.65, 5.26, 15.03], [5.73, 7.09, 15.66], [1.43, 3.12, 16.48], [-2.87, 4.83, 16.91], [7.39, 6.66, 17.54], [0.0, 2.58, 18.17], [-1.43, 4.3, 18.6], [5.73, 6.23, 19.42], [4.08, 8.05, 20.05], [-2.87, 3.97, 20.67], [7.17, 5.9, 21.49], [0.0, 1.72, 21.93], [-1.22, 3.54, 22.55], [0.0, 5.37, 23.18], [4.3, 7.08, 23.62], [-2.87, 3.11, 24.43], [1.22, 4.94, 25.06], [0.14, 0.74, 25.74], [-1.32, 2.63, 26.61], [-0.03, 4.49, 26.92], [4.58, 6.26, 27.64], [-2.81, 2.18, 28.31], [1.75, 4.12, 28.28], [3.42, 5.88, 29.81], [-2.71, 1.88, 30.77], [0.61, 4.08, 30.39], [-4.73, 7.72, 43.9], [-0.11, 1.81, 43.61], [-2.94, 9.68, 42.73], [2.04, 3.79, 42.54], [-0.85, 3.78, 42.08], [-4.54, 7.72, 41.45], [1.6, 1.82, 40.66], [-1.76, 9.68, 40.21], [4.0, 3.78, 39.49], [0.18, 3.79, 39.27], [-2.61, 7.71, 38.59], [2.51, 1.82, 38.19], [0.04, 1.82, 37.34], [5.15, 3.78, 36.94], [2.37, 3.8, 36.25], [-1.47, 7.71, 36.01], [-4.26, 7.72, 35.34], [0.85, 1.8, 34.94], [-1.68, 9.7, 34.13], [3.5, 3.8, 33.6], [0.58, 3.85, 33.15], [-3.11, 7.74, 32.78], [2.48, 1.83, 32.18], [-0.33, 1.78, 31.3], [3.87, 5.75, 43.9], [-0.11, 5.75, 43.61], [5.66, 7.72, 42.73], [2.04, 7.72, 42.54], [-0.85, 7.71, 42.08], [4.06, 5.75, 41.45], [1.6, 5.75, 40.66], [-1.76, 1.81, 40.21], [4.0, 7.72, 39.49], [0.18, 7.72, 39.27], [5.99, 5.75, 38.59], [2.51, 5.75, 38.19], [0.04, 5.75, 37.34], [5.15, 7.71, 36.94], [2.35, 7.72, 36.23], [7.15, 5.78, 35.99], [4.34, 5.78, 35.3], [0.82, 5.84, 34.9], [-1.49, 1.8, 33.83], [3.35, 7.7, 33.48], [0.44, 7.7, 32.76], [5.42, 5.8, 32.68], [2.56, 5.6, 32.11], [-1.21, 5.66, 31.61], [-4.73, 3.79, 43.9], [-0.11, 9.68, 43.61], [-2.94, 5.75, 42.73], [-6.57, 5.75, 42.54], [7.75, 5.75, 42.08], [-4.54, 3.78, 41.45], [1.6, 9.69, 40.66], [-1.76, 5.75, 40.21], [-4.6, 5.75, 39.49], [-8.42, 5.75, 39.27], [-2.61, 3.78, 38.59], [2.51, 9.68, 38.19], [0.04, 9.69, 37.34], [-3.45, 5.74, 36.94], [-6.25, 5.74, 36.25], [-1.46, 3.76, 35.97], [-4.28, 3.75, 35.3], [0.8, 9.6, 34.9], [-1.65, 5.73, 34.06], [-5.08, 5.76, 33.62], [-8.02, 5.66, 33.08], [-3.18, 3.72, 32.71], [2.56, 9.86, 32.18], [-1.13, 9.81, 31.72]], "largest_force_eV_per_A": 0.059}, "notes_on_the_results": {"warnings": ["The joined cell has rearranged, moving an atom of Ag in AgGaS₂ by 1.3 Å, and another search could end elsewhere.", "The crystals have begun to react or mix, and the values include that. These atoms have lost at least half of their shortest bonds to their own crystal, and are bonded to the other: 1 S of AgGaS₂ (from Ag to Ge) and 1 Ag of AgGaS₂ (from S to Ge)."]}, "run_times": ["structure search with the learned potential PET-MAD and D3 (192 atoms): 392 s on 16 vCPUs (Intel Xeon).", "r²SCAN+rVV10 potentials and edges of a bulk crystal in our DFT code (8 atoms): 6 s on 16 vCPUs (AMD EPYC).", "HSE06 band edges of a bulk crystal in our DFT code (8 atoms): 11 s on 16 vCPUs (AMD EPYC).", "r²SCAN+rVV10 relaxation of a slab in our DFT code, 5 runs (72 to 192 atoms): 64 to 1,005 s each on 16 vCPUs (AMD EPYC, Intel Xeon).", "r²SCAN+rVV10 single point of a slab in our DFT code, 2 runs (192 atoms): 470 to 550 s each on 60 vCPUs (Intel Xeon).", "r²SCAN+rVV10 single point of a slab in our DFT code, 3 runs (72 to 120 atoms): 186 to 258 s each on 16 vCPUs (AMD EPYC, Intel Xeon)."]}